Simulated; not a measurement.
{"film": "amorphous In–Ga–Zn oxide (In:Ga:Zn = 5:1:3)", "defect": "an added N₂ molecule", "series": "N₂ molecules in amorphous In–Ga–Zn oxide (In:Ga:Zn = 5:1:3), from site to site", "method": "Plane-wave PAW DFT in our DFT code, at the one k-point (¼, ¼, ¼) and at the film's own fixed lattice. r²SCAN found the structures, with the middle of a smooth cutoff at 330 eV in the searches and then at 540 eV. HSE06, DD-PBE0 and HISS are single points at those structures, at 510 eV. DD-PBE0 has 1/ε∞ = 0.255 of exact exchange, by the film's calculated ε∞, and HISS is a double range-separated hybrid. An even number of electrons was relaxed without spin, and then tested for a lower magnetic state in r²SCAN, but not in the hybrids. \"HSE06, relaxed\" is no single point, but has each structure converged again in HSE06. At each charge DFT relaxed starting structures about the site. Where a first round of those gave a form of the wanted sort, with an even number of electrons, a learned potential proposed more. The lowest form of that sort was taken, which needn't be the lowest in the cell. Where hops were searched, it then settled, step by step, into any lower minimum that it reaches with its charge kept, either over less than 0.2 eV or, if that minimum is no hop away, by a way no higher than its lowest hop. The film wasn't annealed about it. Only whole, neutral N₂ was searched. The first starts lay within about 3.5 Å of the chosen O, and were followed wherever they relaxed to. No dispersion correction was added, which would lower a molecule's energy in the film. Its turning and rattling are treated as harmonic vibrations, which is crude in a wide void. A hop moves the defect by over 1.5 Å, or changes which anions are bonded to each other. It keeps its charge all the way, and in r²SCAN has a barrier back of at least 0.15 eV. Ways on which the charge leaves for a band weren't aimed at, and don't count. A hop may only cross the void that it's in, and leaving that can take several times as much, so the lowest doesn't show how mobile it is. It starts beside its cell's widest void, so the barriers to leaving that are probably higher than those between narrower places. A hop's barrier is r²SCAN's highest saddle over the start, with no zero-point energy or correction for images. Where it has several, those within 0.1 eV of that one were tested too, and some lower ones, as where its prefactor is large. Its rate adds the waiting time over any of them that lengthens the wait by a quarter or more in some method. An untested one may still be the slowest. A rate is along that one way, and counts no time in any minimum but the start. A hop's end may fall further. A single hop may be undone, so these aren't the activation energies of diffusion. Climbing-image nudged elastic bands (NEBs) ran towards the likeliest neighbouring minima. A saddle was sought at each hump, and any that converged was relaxed down both sides, until saddles, or NEBs with no hump, joined the two ends, or a few rounds had run. The lowest hops found are given, with each sort of end in turn. Rates are from harmonic transition-state theory with quantum modes and no thermal expansion, times Skodje and Truhlar's tunnelling factor for a parabolic barrier. A prefactor is one saddle's rate divided by exp(−barrier/kT), so it includes the zero-point energy, which the barrier leaves out. Every method's rate has r²SCAN's prefactor, in which any other mode within 15 cm⁻¹ of zero counts as 15. The modes are the whole cell's, at the lower cutoff. Structures and charges are r²SCAN's. A way that was still unjoined after a few rounds of NEBs was dropped, unless those put it under every joined hop, in which case more were run. In, Ga and Zn count as bonded to O, F or N within 2.65, 2.35 and 2.5 Å, and to Cl within 0.35 more. Two anions are bonded within 2.1 Å, or 2.3 with Cl. A metal's count of O leaves out an added O₂. Its bond to O is broken or made if it passes that length by 0.15 Å on both sides.", "film's_making": "The film is modelled by 6 cubic, periodic and stoichiometric cells of 168 atoms, with no surface and no hydrogen of their own. A learned potential cooled each from a melt, at 10 K/ps from 1,900 to 700 K, at no pressure. 2 more of this film's cells were dropped for beginning to crystallise. r²SCAN relaxed the cells to zero pressure, though a cube keeps a shear stress of about 1 GPa, and aged them: it put a vacancy (neutral, and +2) or a proton at each O, or a hydride beside each metal atom, relaxed, undid that and relaxed again, and kept any form that was over 0.04 eV lower with no O–O or metal–metal bond. A wider search can still find lower ones. A sputtered or ALD film isn't made so, and its structure may differ.", "known_errors": "At 14 sites of seven such defects in two compositions, r²SCAN's search was repeated with about twice the starts and paths. Two, of F and Cl in an O's place, found lower starts and hadn't ended. Of the others' 14 lowest barriers, eight stayed within 0.05 eV, and six fell, by 3 to 23%, so a lower hop is often missed. Converged again in cells four times as large, in r²SCAN at the lower cutoff, 13 barriers moved by 0.06 eV (root mean square; 4% of their mean), and one of them by about 20%. Another, which moves 26 atoms, didn't converge there. At the same structures, 94 r²SCAN barriers, none of them O₂'s, differed in VASP by 0.05 eV (root mean square; 4% of their mean), and the oxide ion's by 9%. Against the RPA at the same structures, 131 barriers of F, Cl, N₂ and the oxide ion differed by 8% in r²SCAN, 4% in HSE06, 5% in DD-PBE0 and 14% in HISS (root mean squares, over their mean of 1.3 eV). These defects' prefactors weren't tested, and nor was the harmonic approximation.", "lab_check": "We know of no measured barrier or rate that is surely this defect's, so these values are unchecked.", "cell": {"atoms": "In40 Ga8 Zn24 O96", "side_Å": 12.89, "film's_density_g/cm³": 6.31}, "site": "cell 6, site 152, an O that was chosen beside its cell's widest void", "charges": [{"charge": "0", "start": {"it_is": "an N₂ molecule", "bonds": ["N–N at 1.100 Å"], "its_anions": [{"atom": "N", "its_metals_(and_how_many_O_each_has)": "Zn at 2.18 Å (5 O)", "Bader_charge_e": -0.13}, {"atom": "N", "its_metals_(and_how_many_O_each_has)": "In at 2.53 Å (5 O)", "Bader_charge_e": -0.04}]}, "search": "12 relaxations at neighbouring places, 14 NEBs and 7 saddles, some of which may be the same", "hops": [{"hop": "N₂ moves to another place", "its_move_Å": 3.97, "saddles_on_the_way": 2, "film's_change": {"furthest_move": "N by 4.09 Å", "move_over_0.5_Å": "2 N, 3 O and 2 Zn", "bonds_broken": "1 In–O and 2 Zn–O", "bonds_made": "1 In–O and 3 Zn–O"}, "saddle": {"its_unstable_mode_moves_most": "O", "bonds": ["N–N at 1.101 Å"], "its_anions": [{"atom": "N", "its_metals_(and_how_many_O_each_has)": "Zn at 2.23 Å (4 O), In at 2.60 Å (5 O)", "Bader_charge_e": -0.13}, {"atom": "N", "its_metals_(and_how_many_O_each_has)": "In at 2.65 Å (5 O)", "Bader_charge_e": -0.04}], "moving_O's_metals": "Ga at 1.83 Å (5 O), In at 2.09 Å (5 O), In at 2.16 Å (6 O)", "atoms_within_3.5_Å_of_the_moving_O_xyz": "O 0.00 0.00 0.00; Ga -0.63 -1.61 0.59; In 0.92 0.93 -1.63; In 1.42 0.52 1.54; O -0.21 -0.60 2.48; O 2.47 0.95 -0.26; O -0.52 -2.51 -1.10; O -0.13 2.62 -1.03; N -2.78 0.62 0.57; O 0.83 -0.80 -2.79; In -1.15 2.71 0.71; O -2.37 -1.68 1.03; Zn -1.20 -1.32 -2.55; O -1.85 0.58 -2.56; O 0.39 2.28 2.26; In 1.59 -2.42 -1.55; O 0.36 -2.93 1.46; Zn -1.80 0.26 2.91", "imaginary_wavenumber_cm⁻¹": 38}, "end": {"it_is": "an N₂ molecule", "bonds": ["N–N at 1.106 Å"], "its_anions": [{"atom": "N", "its_metals_(and_how_many_O_each_has)": "Zn at 2.45 Å (4 O)", "Bader_charge_e": -0.06}, {"atom": "N", "its_metals_(and_how_many_O_each_has)": "In at 2.50 Å (5 O)", "Bader_charge_e": -0.14}]}, "end_over_the_start_eV": {"r²SCAN": 1.15, "HSE06": 1.2, "DD-PBE0": 1.2, "HISS": 1.33, "HSE06, relaxed": 1.19}, "barrier_eV": {"r²SCAN": 1.56, "HSE06": 1.58, "DD-PBE0": 1.58, "HISS": 1.67, "HSE06, relaxed": 1.52}, "barrier's_range_across_methods": {"eV": 0.15, "percent_of_their_mean": 10}, "zero-point_change_eV": -0.01, "rates": {"100 °C": {"prefactor_THz": 56.0, "log10_of_the_rate_per_second": {"r²SCAN": -7.4, "HSE06": -7.6, "DD-PBE0": -7.6, "HISS": -8.9, "HSE06, relaxed": -6.8}, "range_in_decades": 2.1}, "250 °C": {"prefactor_THz": 58.0, "log10_of_the_rate_per_second": {"r²SCAN": -1.3, "HSE06": -1.4, "DD-PBE0": -1.5, "HISS": -2.4, "HSE06, relaxed": -0.9}, "range_in_decades": 1.5}, "400 °C": {"prefactor_THz": 59.0, "log10_of_the_rate_per_second": {"r²SCAN": 2.1, "HSE06": 2.0, "DD-PBE0": 1.9, "HISS": 1.2, "HSE06, relaxed": 2.4}, "range_in_decades": 1.1}}}], "barriers_of_the_other_hops_that_were_found,_in_r²SCAN_at_the_lower_cutoff_eV": [2.08, 3.39], "notes": ["r²SCAN's search also met a minimum 0.13 eV under the start, with the defect 3.8 Å away and 6 of the atoms moved by over 0.5 Å."]}], "note_on_the_runs": "A run of rough relaxations has up to four, with the time of all and the steps of the longest.", "run_times": ["rough r²SCAN relaxations of a search, in our DFT code, 3 runs (170 atoms): 572 to 2,722 s each on 4 vCPUs (AMD EPYC, Intel Xeon).", "rough r²SCAN bands, with their saddles and descents, in our DFT code, 14 runs (170 atoms): 160 to 4,953 s each on 4 vCPUs (AMD EPYC, AMD EPYC 9755, Intel Xeon).", "r²SCAN saddle search and single point, in our DFT code (170 atoms): 245 s on 8 vCPUs (AMD EPYC).", "single points in HSE06, DD-PBE0, HISS, with the search for lower states, in our DFT code, 2 runs (170 atoms): 40 to 42 s each on one H100.", "HSE06 saddle search and single point, in our DFT code (170 atoms): 53 s on one H100.", "r²SCAN relaxation and single point, in our DFT code (170 atoms): 169 s on 8 vCPUs (AMD EPYC).", "HSE06 relaxation and single point, in our DFT code (170 atoms): 26 s on one H100.", "the whole cell's rough r²SCAN force constants, by finite differences, in our DFT code, 2 runs (170 atoms): 204 to 207 s each on one H100."]}